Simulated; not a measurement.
{"title": "A molecule breaks one of a surface atom's bonds (the etchant: HCl; the proton's relay: H₂O; the surface: β-Si₃N₄(0001) with 6.0 NH₂ and 6.0 NH per nm²; the site: 1; the bond: to *NH (a back bond); the atom's end groups: F; the atom's bonds to the solid: 3)", "sort": "a molecule breaks one of a surface atom's bonds", "series": [{"series": "A molecule breaks one of a surface atom's bonds (the proton's relay: H₂O; the surface: β-Si₃N₄(0001) with 6.0 NH₂ and 6.0 NH per nm²; the site: 1; the bond: to *NH (a back bond); the atom's end groups: F; the atom's bonds to the solid: 3)", "what_changes": "the etchant", "here": "HCl"}, {"series": "A molecule breaks one of a surface atom's bonds (the etchant: HCl; the surface: β-Si₃N₄(0001) with 6.0 NH₂ and 6.0 NH per nm²; the site: 1; the bond: to *NH (a back bond); the atom's end groups: F; the atom's bonds to the solid: 3)", "what_changes": "the proton's relay", "here": "H₂O"}, {"series": "A molecule breaks one of a surface atom's bonds (the etchant: HCl; the proton's relay: H₂O; the surface: β-Si₃N₄(0001) with 6.0 NH₂ and 6.0 NH per nm²; the site: 1; the bond: to *NH (a back bond); the atom's bonds to the solid: 3)", "what_changes": "the atom's end groups", "here": "F"}, {"series": "A molecule breaks one of a surface atom's bonds (the etchant: HCl; the proton's relay: H₂O; the atom's end groups: F; the atom's bonds to the solid: 3; the kind of bond: one to the solid)", "what_changes": "the surface and its site", "here": "β-Si₃N₄(0001) with 6.0 NH₂ and 6.0 NH per nm²; site 1; (*N)₂(*NH)SiF; bond to *NH (a back bond)"}, {"series": "A molecule breaks one of a surface atom's bonds (the etchant: HCl; the proton's relay: H₂O; the surface: β-Si₃N₄(0001) with 6.0 NH₂ and 6.0 NH per nm²; the site: 1; the atom's end groups at first: F; the kind of bond: one to the solid; the earlier steps' gas: HF)", "what_changes": "the number of earlier steps on that atom", "here": "0, (*N)₂(*NH)SiF, bond to *NH (a back bond)"}], "method": "The structures were to be converged with r²SCAN+rVV10 on a slab, in VASP 6.6.1, after any search for them with a learned potential.", "no_result": "What stays took another site. Nor did the potential find a product that holds together.", "run_times": ["r²SCAN+rVV10 relaxation in VASP, with the learned potential PET-MAD choosing the steps (157 atoms): 914 s on 16 vCPUs (AMD EPYC).", "r²SCAN+rVV10 single point in VASP, after a rough start in RPBE, 5 runs (157 to 162 atoms): 306 to 361 s each on 32 vCPUs (AMD EPYC, Intel Xeon).", "search for the lowest product with the learned potential PET-MAD and D3(BJ), 2 runs (159 to 162 atoms): 377 to 599 s each on 16 vCPUs (AMD EPYC).", "search for the step's paths with the learned potential PET-MAD and D3(BJ) (162 atoms): 10,404 s on 16 vCPUs (AMD EPYC).", "starts for a second search with the learned potential PET-MAD and D3(BJ) (162 atoms): 673 s on 8 vCPUs (AMD EPYC).", "searches for saddles and their ends with a learned potential, and not DFT (162 atoms): 142 s on one shared H100.", "single points on a second search's paths with the learned potential PET-MAD and D3(BJ) (162 atoms): 547 s on 4 vCPUs (AMD EPYC).", "r²SCAN+rVV10 relaxation in VASP, with the learned potential PET-MAD choosing the steps, 4 runs (157 to 162 atoms): 352 to 1,803 s each on 32 vCPUs (AMD EPYC).", "r²SCAN+rVV10 relaxation of a molecule in VASP, with the learned potential PET-MAD choosing the steps, 2 runs (2 to 3 atoms): 57 to 79 s each on 8 vCPUs (AMD EPYC).", "r²SCAN+rVV10 single point of a molecule in VASP, after a rough start in RPBE, 2 runs (2 to 3 atoms): 91 s each on 8 vCPUs (AMD EPYC).", "r²SCAN+rVV10 search for saddles and their ends in VASP, with the learned potential PET-MAD choosing the steps (162 atoms): 34,956 s on 32 vCPUs (AMD EPYC)."]}